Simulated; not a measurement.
{"series": "Pairs of Al on a site of Sc with a defect on a site of Sc in bixbyite Sc2O3, at the charge 0", "what_changes": "the partner", "about": "These values are gathered from the members' own records, and the series may have further members that aren't given here. A pair of members is compared in the methods that have both. The methods disagree on it if two put it in opposite orders, each by more than any stated margin, and it's otherwise too close to tell if one is within that margin. Signs are counted likewise. A percentage is null where the mean size is within the margin. Agreement between methods doesn't show that they're right.", "quantities": [{"quantity": "the relaxation volume, in Å³", "methods_and_checks": ["Plane-wave PAW DFT, from supercells' stresses, with each method on its own lattice. Against measurements, and as a share of their mean size, HSE06 missed the volumes of 12 dopants in Si, Ge, GaAs and diamond by 20% on average, the pressure shifts of 16 levels in Si, Ge, GaAs and InP by 19%, and the traceless dipoles of 6 defects in Si and diamond by 26%, with every clear sign right. Most of those levels' shifts are largely the band's own. No other host was checked, and so no oxide or nitride."], "members": [{"member": "Zr on a site of Sc", "HSE06": -5.2, "DD-r²SCAN": -5.3, "r²SCAN": -5.0}, {"member": "a vacancy of Sc", "HSE06": -4.2, "DD-r²SCAN": -4.9, "r²SCAN": -5.0}], "agreement": {"margin": 0.7, "all methods": {"on_each_member's_sign": {"agree": 2, "disagree": 0}, "on_each_pair's_order": {"agree": 0, "disagree": 0, "too_close_to_tell": 1}}, "DD-r²SCAN against HSE06": {"on_each_member's_sign": {"agree": 2, "disagree": 0}, "on_each_pair's_order": {"agree": 0, "disagree": 0, "too_close_to_tell": 1}, "mean_difference": -0.4, "mean_absolute_difference_as_percent_of_the_mean_size": 8.5, "mean_absolute_difference_in_changes_between_members_as_percent_of_their_mean_size": 60.0}, "r²SCAN against HSE06": {"on_each_member's_sign": {"agree": 2, "disagree": 0}, "on_each_pair's_order": {"agree": 0, "disagree": 0, "too_close_to_tell": 1}, "mean_difference": -0.3, "mean_absolute_difference_as_percent_of_the_mean_size": 10.6, "mean_absolute_difference_in_changes_between_members_as_percent_of_their_mean_size": 100.0}}}]}